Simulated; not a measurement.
{"material": "amorphous Si₅₀Sc₂₇La₂₃ oxide", "family": "silicate, aluminate and oxynitride glasses", "design": {"Al": 0, "Mg": 0, "Sr": 0, "La": 23, "Y": 0, "Sc": 27, "Ta": 0, "Ti": 0, "nitrogen": 0}, "nominal_atomic_percent": {"Si": 18.18, "Sc": 9.82, "La": 8.36, "O": 63.64}, "method": "One small cell of this glass, which a learned potential quenched from the melt. r²SCAN in the DFT code relaxed the atoms without spin, in a cell whose volume the potential had set, and HSE06 was run on the result. A gap lies between a cell's highest filled and lowest empty levels at Γ, so tail and defect states count. The formation energy is from the elements' crystals and O₂ and N₂ molecules, with no correction. The quench is many orders of magnitude faster than any real melt's, and the glass has no hydrogen or pores, so a deposited film may be denser or lighter. This composition may crystallise or unmix when it is really melted.", "check_against_measurements": "None of these values has been checked against measurements.", "atoms_in_the_cell": {"La": 7, "O": 49, "Sc": 7, "Si": 14}, "shows_crystalline_order": false, "formation_energy_ev_per_atom": -3.323, "r2scan_gap_ev": 4.323, "hse06_gap_ev": 5.658, "relaxation": {"converged": true, "steps": 7, "energy_change_ev": -0.155, "largest_force_left_ev_per_angstrom": 0.056}, "structure_from_the_learned_potential": {"cubic_cell_side_angstrom": 10.256, "positions_angstrom": {"La": [[2.779, 8.176, 8.941], [6.926, 0.714, 6.017], [3.008, 4.526, 6.999], [0.109, 1.662, 3.586], [7.409, 9.664, 2.551], [0.123, 4.527, 0.01], [5.956, 7.015, 6.846]], "O": [[5.321, 3.198, 3.612], [6.742, 3.534, 8.809], [2.878, 0.073, 7.391], [5.939, 7.755, 1.843], [1.244, 2.14, 0.58], [0.637, 3.85, 7.669], [0.42, 1.65, 6.111], [6.005, 9.198, 7.736], [8.337, 7.669, 7.142], [1.796, 5.756, 5.603], [6.799, 4.795, 0.938], [8.489, 2.684, 7.095], [2.558, 4.305, 1.129], [1.837, 8.424, 5.22], [9.859, 3.837, 5.103], [0.848, 7.702, 7.375], [7.64, 8.826, 9.861], [9.445, 9.623, 5.695], [3.21, 2.308, 5.83], [9.781, 7.029, 5.075], [2.335, 2.584, 2.958], [2.185, 5.68, 9.273], [2.249, 0.178, 3.73], [4.497, 4.481, 9.674], [4.748, 5.757, 3.131], [0.171, 9.949, 8.671], [4.677, 0.279, 5.332], [3.875, 1.992, 0.787], [9.009, 6.264, 9.732], [0.699, 7.928, 0.236], [7.738, 1.435, 3.894], [9.084, 2.565, 9.686], [0.262, 5.913, 2.114], [5.175, 5.055, 5.63], [6.62, 1.787, 1.092], [5.235, 1.669, 7.384], [7.23, 4.904, 3.82], [7.31, 8.439, 4.836], [6.323, 6.197, 9.1], [4.994, 0.392, 2.507], [9.433, 0.373, 1.795], [0.946, 8.374, 2.803], [3.837, 6.894, 7.56], [5.313, 10.18, 10.103], [3.755, 6.703, 0.863], [3.549, 8.09, 3.13], [8.758, 7.731, 1.915], [7.466, 0.879, 8.638], [9.218, 3.506, 2.439]], "Sc": [[3.866, 1.547, 3.906], [0.9, 10.093, 6.787], [10.041, 0.861, 0.03], [7.389, 6.858, 0.576], [7.251, 3.023, 2.562], [9.516, 7.991, 8.842], [9.321, 5.111, 3.665]], "Si": [[10.039, 3.092, 6.542], [3.286, 5.316, 0.114], [2.212, 8.844, 3.661], [8.7, 8.191, 5.644], [5.177, 1.058, 1.051], [0.118, 7.5, 1.714], [4.538, 7.112, 2.295], [3.958, 1.064, 6.626], [6.126, 4.702, 9.723], [2.535, 2.685, 1.378], [5.601, 4.745, 4.1], [1.044, 7.118, 5.841], [6.572, 9.813, 9.099], [7.902, 2.459, 8.618]]}}, "structure_relaxed_by_dft": {"cubic_cell_side_angstrom": 10.256, "positions_angstrom": {"La": [[2.875, 8.181, 8.855], [6.892, 0.729, 6.049], [3.056, 4.524, 6.99], [0.068, 1.619, 3.633], [7.391, 9.652, 2.555], [0.104, 4.521, 10.215], [6.029, 7.019, 6.819]], "O": [[5.335, 3.189, 3.632], [6.754, 3.544, 8.819], [2.861, 0.051, 7.384], [5.939, 7.733, 1.816], [1.243, 2.077, 0.575], [0.598, 3.856, 7.723], [0.435, 1.682, 6.143], [5.887, 9.164, 7.803], [8.372, 7.878, 7.116], [1.756, 5.713, 5.644], [6.802, 4.839, 0.924], [8.478, 2.637, 7.142], [2.514, 4.259, 1.067], [1.913, 8.344, 5.199], [9.798, 3.833, 5.15], [0.876, 7.749, 7.361], [7.646, 8.823, 9.85], [9.558, 9.677, 5.498], [3.199, 2.294, 5.837], [9.793, 7.039, 5.095], [2.342, 2.555, 2.942], [2.202, 5.698, 9.255], [2.243, 0.156, 3.758], [4.502, 4.48, 9.665], [4.776, 5.762, 3.178], [0.079, 10.004, 8.616], [4.694, 0.295, 5.352], [3.872, 1.998, 0.743], [9.031, 6.295, 9.702], [0.664, 8.035, 0.227], [7.743, 1.43, 3.897], [9.049, 2.533, 9.749], [0.244, 5.922, 2.04], [5.202, 5.032, 5.665], [6.606, 1.817, 1.103], [5.182, 1.648, 7.444], [7.245, 4.882, 3.838], [7.35, 8.475, 4.818], [6.339, 6.195, 9.066], [4.977, 0.429, 2.524], [9.4, 0.371, 1.813], [0.948, 8.364, 2.792], [3.878, 6.873, 7.509], [5.324, 10.156, 10.174], [3.756, 6.653, 0.878], [3.567, 8.1, 3.087], [8.754, 7.739, 1.913], [7.415, 0.856, 8.646], [9.23, 3.515, 2.461]], "Sc": [[3.853, 1.537, 3.914], [0.879, 10.124, 6.798], [10.04, 0.836, 0.055], [7.412, 6.858, 0.561], [7.256, 2.998, 2.609], [9.53, 8.031, 8.828], [9.322, 5.08, 3.654]], "Si": [[10.016, 3.096, 6.584], [3.284, 5.296, 0.107], [2.223, 8.82, 3.657], [8.764, 8.275, 5.59], [5.172, 1.083, 1.067], [0.115, 7.518, 1.685], [4.549, 7.085, 2.291], [3.937, 1.057, 6.637], [6.128, 4.721, 9.716], [2.523, 2.65, 1.362], [5.615, 4.724, 4.134], [1.058, 7.106, 5.847], [6.536, 9.787, 9.125], [7.882, 2.425, 8.664]]}}, "run_times": ["a learned potential's quench at 7 K/ps in LAMMPS, 4 melts to a run, 4 runs (399 to 401 atoms): 2,380 to 3,888 s each on 4 vCPUs (AMD EPYC).", "a learned potential's quench of 6 small cells in LAMMPS (80 atoms): 164 s on 4 vCPUs (AMD EPYC).", "r²SCAN relaxation, 6 runs (77 to 80 atoms): 42 to 120 s each on 16 vCPUs (Intel Xeon).", "r²SCAN single point, 6 runs (77 to 80 atoms): 8 to 13 s each on 16 vCPUs (Intel Xeon).", "HSE06 single point, 6 runs (77 to 80 atoms): 25 to 38 s each on 16 vCPUs (Intel Xeon)."]}